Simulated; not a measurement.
{"formula": "V10Mn", "space_group": "C2/m", "property": "surface energy and work function", "of": {"face": "(4 0 1)", "termination": "V, with V at 0.26 Å, V at 0.54 Å, V at 0.78 Å, V at 1.04 Å and Mn at 1.31 Å beneath it as cut"}, "method": {"name": "r²SCAN on a slab", "program": "dft"}, "notes": ["The cut breaks 55.7 V–V (2.54 to 3.00 Å) and 15.9 V–Mn (2.54 to 2.98 Å) bonds per nm², for the two new faces together.", "The slab is bare and stoichiometric. A learned potential (PET-OMat) chose its cut and starting positions, from which r²SCAN relaxed it.", "The remaining notes are on the crystal's structure and ground state.", "r²SCAN can give a metal moments that are too large, or that the real one lacks, and can choose the wrong order."], "caution": "Some of these results are doubtful; see the notes after them.", "values": {"surface_energy_J_per_m2": null, "work_function_eV": null}, "structure": {"cell": {"a": 13.864, "b": 4.174, "c": 5.014, "beta": 88.5}, "sites": [["V", "4i", 0.0909, 0, 0.4536], ["V", "4i", 0.1815, 0, 0.913], ["V", "4i", 0.2724, 0, 0.3633], ["V", "4i", 0.3634, 0, 0.8137], ["V", "4i", 0.4554, 0, 0.2712], ["Mn", "2a", 0, 0, 0]], "relaxed_in": "r²SCAN", "starting_structure": "a guess, made by putting other elements into another crystal's structure, and relaxing or resizing it with learned potentials", "slab": {"atoms": 88, "thickness_A": 11.5, "surface_cell": {"a": 4.17, "b": 24.08, "gamma": 90.0}}}, "ground_state": {"method": "r²SCAN", "program": "dft", "energy_above_hull_meV_per_atom": 9, "magnetic_order": "antiferromagnetic"}, "notes_on_the_results": {"notes": ["The slab, or the cell that it's set against, may not have kept the crystal's state of spins and orbitals. So its figures are unreliable, and none is given as a value."], "on_the_method": {"known_error": "None applies, since it gives no value."}}, "run_times": {"this_property": ["The learned potential PET-OMat, first guess at the structure, which DFT may not use (22 atoms): 11 s on 4 vCPUs (AMD EPYC).", "The learned potential PET-OMat, screening and relaxations of candidate slabs, 3 runs (at most 96 atoms): from 37 s (1 face) to 3.0 min (13 faces) on 16 vCPUs, summing to 4.4 min.", "r²SCAN relaxation in a fixed cell, 4 runs (spin-polarised, cell with vacuum): from 4.6 min (66 atoms, 27 k-points, 10 steps) to 34 min (88 atoms, 18 k-points, 9 steps) on 16 vCPUs, summing to 75 min.", "r²SCAN single point, 7 runs (spin-polarised): from 77 s (22 atoms, 704 k-points) to 11 min (66 atoms, 52 k-points, cell with vacuum) on 16 vCPUs, summing to 42 min.", "Together these used 32 vCPU-hours.", "These runs were for 4 cuts of its faces together."]}}